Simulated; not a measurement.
{"property": "local vibrational modes of a defect", "host": "wurtzite GaN", "formula": "GaN", "defect": "P on a site of N paired with an interstitial H", "symbol": "P_N–H_i", "charge": "+1", "space_group_of_the_host": "P6_3mc", "series": ["Local modes of an interstitial H paired with another defect, in wurtzite GaN", "Local modes of P_N–H_i in wurtzite GaN, by charge", "Local modes of P_N–H_i(+1) across hosts"], "method": "Every value is calculated by DFT, and not measured, in the plane-wave PAW program VASP 6.6.1, and is in the meta-GGA r²SCAN unless it's under another method's name. The cell has 72 sites, on the lattice of r²SCAN in our DFT code, with one mean-value k-point, a cutoff of 500 eV and the PAW files Ga_d_GW, H_GW, N_GW_new and P_GW. Its charge has a uniform background, and its forces no correction for that. Each run began with a rough one in PBEsol, from neutral atoms, whose mismatch in charge can set off a BRMIX warning there. The form and spin that it starts from were the lowest at this charge in HSE06, in a search of many sites, shapes and spins in our DFT code, on an earlier build, in which this charge is stable for some Fermi levels. That leaves out states whose carrier spreads into the host's bands. Such a search misses a lower form in about 4% of cases. r²SCAN relaxed that start, and moved the light atom (H#1) by ±0.02 Å along three axes. The other force constants began as the perfect supercell's in r²SCAN, with guessed springs for new bonds. Those that a local mode needs were then calculated, by further moves along it, until at least 95% of it lay along calculated moves. That analysis is by our own code. To compare methods, the screened hybrid HSE06 and the GGAs PBEsol and RPBE were each set to relax the defect in that cell, and to move it there along the highest of those modes, up to three (only the highest of a degenerate set), allowing for a small change in their shape. All keep that one lattice. Each method's own would change its values. A stretch's anharmonic levels solve Schrödinger's equation on r²SCAN's curve along that mode alone. That leaves out its coupling to bends, rotation and the neighbours' own motion, which matters most for H between two atoms or in a strong hydrogen bond. There is no dispersion term, spin–orbit coupling, temperature or zero-point expansion of the lattice.", "lab_check": "For modes of H, r²SCAN passed a check against 43 measured lines, mostly stretches, in Si, Ge, III–V and II–VI compounds and oxides. Taking the anharmonic fundamental where one is given, it was 3.3% off on average and 12% at worst, and its changes between defects in one host were 15% off, with the right sign in all 61 that were over 3%. Ten of those stretches have only a harmonic value, which was 5% too high on average. With the same anharmonic shifts, HSE06 was about 4% off (mostly too high), PBEsol 6% (mostly too low) and RPBE 3%. Over both H and heavier atoms, 45 isotope shifts were 4.6% off. Most of the measured lines were read in abstracts, reviews and tables, and no mode in a gap of the host's bands was among them.", "known_error": "In 95 defects in oxides, nitrides and other crystals with wide gaps, a cell of about twice this size changed local modes by 0.5% on average and 2.6% at most, but for one that relaxed otherwise. A 2×2×2 k-mesh changed those of about 120 defects by 0.2% on average and 3% at most. Harder PAW files at 950 eV changed 115 defects' modes by 0.5% on average and 7% at most. Moving every atom changed three defects' by at most 0.2%. A mode near a band's edge can count as local in one cell and not in another, and one can be missed if it's weakly localised, above all in a gap, or if it lies mostly on a displaced neighbour. Under 1,000 cm⁻¹ HSE06's values, which come from its forces, are now and then rough. ", "definitions": "A local mode here lies outside the perfect crystal's phonon bands (over 1% above their top, or in a gap and 2.5% clear of them), and has at least 30% of its kinetic energy on the light atoms and their neighbours. The defect's other atoms may have modes of their own, which are given apart, and only where they were calculated and lie over 2% above the bands. The point group is that of the atoms within about 3 Å of the defect, to 0.05 Å. Modes that it makes degenerate are given as one, at their mean, since the cell's shape and its k-points can split them, and can lower the point group too. Wavenumbers are harmonic unless they're called anharmonic, and are for each element's commonest isotope. Whether a mode shows in infrared absorption or Raman scattering isn't calculated. A light atom's force constants and own wavenumbers are with every other atom held, along its three principal axes, and aren't lines of a spectrum. Its quartiles are those of the wavenumbers among which its kinetic energy along that axis is shared once all atoms move. Inside the host's bands these are rough, since they rest mostly on the perfect crystal's force constants, and are no sharp lines. A small v is a vacancy.", "notes": ["In the search r²SCAN preferred a somewhat different structure, so in r²SCAN this one may be metastable."], "structure_in_r²SCAN": {"shape": "One H lies between the sites, with 1 N at 1.02 Å. One P lies on a 4-fold site of N, with 4 Ga at 2.18 to 2.25 Å and 1 H at 2.33 Å. Those two atoms are 2.33 Å apart. Of the host's other atoms, these have drawn apart: Ga–N from 1.95 to 2.72 Å.", "point_group": "Cs", "atoms_Å": {"H#1": "0.000 0.000 0.000", "N#2": "-0.002 -0.351 0.959", "Ga#3": "0.002 -0.728 -1.735", "P#4": "0.005 1.446 -1.823", "Ga#5": "1.637 -1.328 1.388", "N#6": "1.695 -1.438 -1.933", "Ga#7": "0.003 1.456 -4.068", "N#8": "-1.696 -1.423 -1.934"}, "largest_force_left_eV/Å": 0.006}, "electrons_in_r²SCAN": {"net_spin_μB": 0, "least_gap_within_one_spin_at_the_k_point_eV": 3.49, "energies_of_other_net_spins_above_it_unrelaxed_eV": {"2 μB": 3.47}}, "top_of_the_host's_phonon_bands_in_r²SCAN": "742 cm⁻¹, from the force constants of a perfect cell of 156 sites. Those lack the long-range field of the longest longitudinal optical waves, which may lie higher, or in a gap. Without that field a gap among the optical bands can also close, and a mode in it then isn't listed.", "local_modes": [{"r²SCAN_wavenumber_cm⁻¹": 3300, "degeneracy": 1, "lies": "345% above the host's phonon bands", "motion": "It mainly stretches N#2–H#1.", "shares_of_its_kinetic_energy": {"H#1": 0.94, "N#2": 0.06}, "moves_for_a_longest_of_1": {"H#1": "0.00 0.28 -0.96", "N#2": "0.00 -0.02 0.06"}, "changes_of_bonds_with_those_moves": {"H#1–N#2": 1.07, "H#1–Ga#3": -0.78}, "direction_of_H#1's_move": "16° from the c axis", "isotopes_in_r²SCAN": [{"change": "D in place of H at H#1", "wavenumber_cm⁻¹": 2406, "shift_cm⁻¹": -893.7, "ratio_of_H's_to_D's": 1.371}, {"change": "¹⁵N in place of ¹⁴N at N#2", "wavenumber_cm⁻¹": 3293, "shift_cm⁻¹": -6.7}], "anharmonic_in_r²SCAN": {"fundamental_cm⁻¹": 3115, "change_from_the_harmonic_%": -5.6, "first_overtone_cm⁻¹": 6044, "fundamental_with_D_cm⁻¹": 2308, "ratio_of_H's_to_D's": 1.35, "change_in_N#2–H#1_in_Å_and_energy_in_eV": ["-0.265 2.622", "-0.132 0.456", "0.000 0.000", "0.132 0.246", "0.265 0.742", "0.397 1.285", "0.529 1.806"], "notes": ["Of the terms that are left out, the neighbours' giving way to its mean pull would by itself lower it by roughly 2%."]}, "by_method_cm⁻¹": {"r²SCAN": 3300, "HSE06": 3390, "PBEsol": 3156, "RPBE": 3208}, "methods'_range_as_%_of_their_mean": 7.2}, {"r²SCAN_wavenumber_cm⁻¹": 1103, "degeneracy": 1, "lies": "49% above the host's phonon bands", "motion": "H#1 moves across its bond to N#2: a bend, or wag.", "shares_of_its_kinetic_energy": {"H#1": 0.94, "N#2": 0.05}, "moves_for_a_longest_of_1": {"H#1": "0.00 0.94 0.33", "N#2": "0.00 -0.03 0.05"}, "changes_of_bonds_with_those_moves": {"H#1–Ga#3": 0.68}, "direction_of_H#1's_move": "71° from the c axis", "isotopes_in_r²SCAN": [{"change": "D in place of H at H#1", "wavenumber_cm⁻¹": 810, "shift_cm⁻¹": -293.0, "ratio_of_H's_to_D's": 1.362}, {"change": "¹⁵N in place of ¹⁴N at N#2", "wavenumber_cm⁻¹": 1102, "shift_cm⁻¹": -1.8}], "by_method_cm⁻¹": {"r²SCAN": 1103, "HSE06": 1128, "PBEsol": 1102, "RPBE": 1152}, "methods'_range_as_%_of_their_mean": 4.4}, {"r²SCAN_wavenumber_cm⁻¹": 752, "degeneracy": 1, "lies": "1% above the host's phonon bands, but so near them that the longest longitudinal optical waves, which the cell lacks, may reach it", "shares_of_its_kinetic_energy": {"N#2": 0.35, "H#1": 0.27, "N#8": 0.09, "N#6": 0.06}, "moves_for_a_longest_of_1": {"H#1": "1.00 0.00 0.00", "N#2": "-0.31 0.00 0.00", "N#6": "0.11 -0.06 -0.02", "N#8": "0.13 0.07 0.01"}, "direction_of_H#1's_move": "90° from the c axis", "isotopes_in_r²SCAN": [{"change": "D in place of H at H#1", "no_value": "It then mixes with other modes, or no longer counts as local."}, {"change": "¹⁵N in place of ¹⁴N at N#2", "no_value": "It then mixes with other modes, or no longer counts as local."}], "by_method_cm⁻¹": {"r²SCAN": 752, "HSE06": 763, "PBEsol": 736, "RPBE": 738}, "methods'_range_as_%_of_their_mean": 3.6}, {"r²SCAN_wavenumber_cm⁻¹": 506, "degeneracy": 1, "lies": "in the gap between the host's phonon bands, from 342 to 538 cm⁻¹", "shares_of_its_kinetic_energy": {"H#1": 0.35, "N#2": 0.31, "P#4": 0.1, "Ga#5": 0.07, "Ga#3": 0.02}, "moves_for_a_longest_of_1": {"H#1": "1.00 -0.01 0.01", "N#2": "0.25 -0.01 0.01", "P#4": "-0.02 0.09 0.03", "Ga#5": "-0.04 0.02 -0.03"}, "direction_of_H#1's_move": "90° from the c axis", "isotopes_in_r²SCAN": [{"change": "D in place of H at H#1", "wavenumber_cm⁻¹": 415, "shift_cm⁻¹": -91.3, "ratio_of_H's_to_D's": 1.22}, {"change": "¹⁵N in place of ¹⁴N at N#2", "wavenumber_cm⁻¹": 500, "shift_cm⁻¹": -6.3}]}, {"r²SCAN_wavenumber_cm⁻¹": 443, "degeneracy": 1, "lies": "in the gap between the host's phonon bands, from 342 to 538 cm⁻¹", "motion": "It's mostly a motion of other atoms, with under a tenth of its kinetic energy on H#1.", "shares_of_its_kinetic_energy": {"N#2": 0.43, "P#4": 0.3, "Ga#7": 0.06, "H#1": 0.03, "Ga#3": 0.03, "Ga#5": 0.02}, "moves_for_a_longest_of_1": {"H#1": "0.00 -0.84 0.54", "N#2": "0.00 0.20 0.93", "Ga#3": "0.00 -0.11 0.02", "P#4": "0.01 0.13 -0.52", "Ga#5": "-0.04 0.03 -0.09", "N#6": "-0.01 0.00 0.11", "Ga#7": "0.00 -0.01 0.16", "N#8": "0.00 0.01 0.11"}, "changes_of_bonds_with_those_moves": {"H#1–Ga#3": 0.2}, "isotopes_in_r²SCAN": [{"change": "D in place of H at H#1", "wavenumber_cm⁻¹": 436, "shift_cm⁻¹": -7.0, "ratio_of_H's_to_D's": 1.016}]}, {"r²SCAN_wavenumber_cm⁻¹": 399, "degeneracy": 1, "lies": "in the gap between the host's phonon bands, from 342 to 538 cm⁻¹", "motion": "It's mostly a motion of other atoms, with under a tenth of its kinetic energy on H#1.", "shares_of_its_kinetic_energy": {"P#4": 0.4, "N#2": 0.26, "Ga#7": 0.12, "Ga#5": 0.04, "Ga#3": 0.04, "H#1": 0.02}, "moves_for_a_longest_of_1": {"H#1": "0.00 -0.80 0.60", "N#2": "0.00 0.07 0.90", "Ga#3": "0.00 0.14 0.05", "P#4": "0.00 -0.33 0.68", "Ga#5": "-0.07 0.06 -0.13", "N#6": "-0.06 0.02 0.07", "Ga#7": "0.00 0.03 -0.28", "N#8": "0.06 0.02 0.07"}, "changes_of_bonds_with_those_moves": {"H#1–Ga#3": 0.13}, "isotopes_in_r²SCAN": [{"change": "D in place of H at H#1", "wavenumber_cm⁻¹": 394, "shift_cm⁻¹": -5.3, "ratio_of_H's_to_D's": 1.013}]}], "modes_above_the_bands_on_the_defect's_other_atoms": [{"r²SCAN_wavenumber_cm⁻¹": 779, "atom_with_the_largest_share": "N (30%), 2.9 Å from the nearest light atom, with Ga at 1.84 Å, Ga at 1.93 Å, Ga at 1.96 Å and Ga at 1.98 Å"}], "light_atoms_in_r²SCAN": [{"atom": "H#1", "neighbours_Å": {"N#2": 1.022, "Ga#3": 1.881}, "angle_between_them_°": 137, "principal_axes": [{"axis": "0.00 0.27 -0.96", "force_constant_eV/Å²": 37.9, "own_wavenumber_cm⁻¹": 3199, "quartiles_cm⁻¹": [3300, 3300, 3300]}, {"axis": "0.00 -0.96 -0.27", "force_constant_eV/Å²": 4.26, "own_wavenumber_cm⁻¹": 1072, "quartiles_cm⁻¹": [1100, 1100, 1100]}, {"axis": "1.00 0.00 0.00", "force_constant_eV/Å²": 1.42, "own_wavenumber_cm⁻¹": 620, "quartiles_cm⁻¹": [510, 600, 750]}], "harmonic_zero_point_energy_saved_by_D_meV": 86}], "bonds_by_method_Å": {"H#1–N#2": {"r²SCAN": 1.022, "HSE06": 1.018, "PBEsol": 1.038, "RPBE": 1.029}}, "host_crystal": {"primitive_cell_Å": ["3.1839 0.0000 0.0000", "-1.5920 2.7574 0.0000", "0.0000 0.0000 5.1846"], "supercell_matrices": {"72 sites": [[-2, 1, 1], [2, -1, 1], [3, 3, 1]]}}, "run_times": ["r²SCAN relaxation, force constants and local modes, in VASP, in the small cell (73 atoms): 8,006 s on 16 vCPUs (AMD EPYC).", "HSE06 relaxation and displacements, in VASP, in the small cell (73 atoms): 2,560 s on 32 vCPUs (AMD EPYC).", "PBEsol relaxation and displacements, in VASP, in the small cell (73 atoms): 415 s on 16 vCPUs (AMD EPYC).", "RPBE relaxation and displacements, in VASP, in the small cell (73 atoms): 700 s on 16 vCPUs (AMD EPYC).", "r²SCAN single point at another spin, in VASP, in the small cell (73 atoms): 254 s on 16 vCPUs (AMD EPYC)."]}